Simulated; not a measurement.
{"formula": "Li4CdGe2S7", "space_group": "Cc", "property": "Bader charges", "method": {"name": "r²SCAN, with Bader's analysis of the density", "program": "our DFT code", "known_error": "In our tests on over 100 crystals, our DFT code's and VASP's mean charges of an element differed by 0.01 e in the median, and by about 0.3 e at most, in perchlorates, where our DFT code's match a calculation with all the electrons."}, "notes": ["Sites are numbered by element in the order of the structure's list, and are given only where an element's atoms differ by 0.05 e or more.", "A Bader charge is not an oxidation state: in a salt it's usually smaller, and in an alloy it also counts how the atoms share the space.", "Our own script averages the atoms' charges, and gives any maximum of the density on a bond between two like atoms of a non-metal or metalloid to those atoms.", "The remaining notes are on the crystal's structure and ground state.", "The gap in r²SCAN is typically 20 to 30% too narrow, by our tests."], "values": {"mean_charges_e": {"Li": 0.89, "Cd": 0.96, "Ge": 1.46, "S": -1.06}, "charges_of_unlike_sites_e": {"S1": -0.96, "S2": -1.15, "S3": -1.04, "S4": -1.04, "S5": -1.04, "S6": -1.05, "S7": -1.15}, "mean_basin_volumes_Å3": {"Li": 3.7, "Cd": 20.3, "Ge": 12.9, "S": 33.2}}, "structure": {"cell": {"a": 16.944, "b": 6.794, "c": 10.199, "beta": 93.68}, "sites": [["Li", "4a", 0, 0.1614, 0], ["Li", "4a", 0.0634, 0.3146, 0.3589], ["Li", "4a", 0.2092, 0.3282, 0.0758], ["Li", "4a", 0.3535, 0.3275, 0.777], ["Cd", "4a", 0.2806, 0.1383, 0.4223], ["Ge", "4a", 0.1373, 0.165, 0.7017], ["Ge", "4a", 0.4266, 0.1763, 0.1333], ["S", "4a", 0.0334, 0.33, 0.7856], ["S", "4a", 0.106, 0.1422, 0.1687], ["S", "4a", 0.1706, 0.3323, 0.5272], ["S", "4a", 0.233, 0.2048, 0.8591], ["S", "4a", 0.3279, 0.3265, 0.2246], ["S", "4a", 0.3981, 0.1365, 0.5932], ["S", "4a", 0.4536, 0.3331, 0.9564]], "relaxed_in": "r²SCAN", "starting_structure": "a guess, made by putting other elements into another crystal's structure, and relaxing or resizing it with learned potentials"}, "ground_state": {"method": "r²SCAN", "program": "our DFT code", "energy_above_hull_meV_per_atom": 0, "magnetic_order": "none"}, "run_times": {"this_property": ["Our DFT code, r²SCAN single point with Bader charges (28 atoms, 72 k-points): 25 s on 16 vCPUs (Intel Xeon)."]}}